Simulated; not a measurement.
{"material": "P-4m2 Ga₂AsP(100) [zincblende (110)] on Pnma Ca₃SiO(100)", "family": "junctions of semiconductors and insulators", "design": {"substrate": "Ca3SiO", "film": "Ga2AsP", "fit": 1}, "method": "One abrupt interface between two stoichiometric slabs in vacuum, at 0 K, with the film strained to the substrate. Indices are on the axes of each space group's standard setting. Each crystal was relaxed beforehand in r²SCAN+rVV10 in VASP. The learned potential PET-MAD ranked its faces and endings, and with D3 chose the arrangement, and but for magnetic metals and some other magnets set the film's thinning and inner displacements and each slab's far face, which DFT holds as they are. r²SCAN+rVV10 in our DFT code (PAW, 480 eV, dipole correction) relaxed up to 6 Å on each side of the interface, and the same atoms of each slab alone, for up to three pairs of endings. The values are those of the pair with the highest work of separation less the cost of its two cuts, which is the potential's less what the bare slabs gain in DFT. Band edges are those of the unstrained bulk crystals in HSE06, plus any spin–orbit shift from r²SCAN in VASP, lined up by the atoms' potentials in each slab's middle, and followed to the interface along any field there.", "check_against_measurements": {"summary": "The valence offsets were compared with published measurements on 103 pairs, whatever face was measured, and the conduction offsets on 40, many of them derived from measured gaps. They were 0.91 and 0.93 eV off (root mean square). Half of the valence offsets were within 0.38 eV, but 19 missed by over 1 eV, and the worst by 3.9 eV. Sorted afterwards, those with a face that is said to be made neutral by a partly filled plane, or with a warning of a field, did no better than predicting no change, and those with a gap of over 6 eV were about 1.2 eV off. The work and the dipole are unchecked. About a fifth of the library was added after this comparison: most of its magnets, ordered alloys and semimetals, every crystal of over 24 atoms, and those with Pr, Nd or a noble gas.", "properties": {"valence offset": {"bar": "missed, with a mean error in a change of 0.92 eV, against a bar of 0.35 and 1.76 for predicting no change", "least_change_taken_as_resolved": "0.95 eV"}, "conduction offset": {"bar": "missed, with a mean error in a change of 0.70 eV, against a bar of 0.35 and 1.42 for predicting no change", "least_change_taken_as_resolved": "0.95 eV"}}}, "warnings": ["Under this face, Ga₂AsP's ordered cell has planes with unlike shares of As and P, where a random alloy's are alike. So its bare levels and the values belong to this ordering and ending, and needn't be the alloy's.", "Ga₂AsP is a small ordered cell, which stands for a crystal whose mixed atoms are usually disordered. Its gap and band edges may differ from a random one's by a few tenths of an eV.", "Nothing tests how far the two crystals would react in time, or whether this interface could be grown. Other faces, endings or oxygen contents can give very different values."], "caution": "Some of these results are doubtful; see the notes after them.", "substrate": {"formula": "Ca3SiO", "space_group": "Pnma", "lattice_lengths_A": [6.632, 9.374, 6.652], "face": "(100)", "cells_in_the_ending": 1, "outer_planes_before_relaxing": "Ca₂, Ca₂Si₂O₂ at 1.6 Å (the cut goes through a plane of Ca₄, and leaves it partly filled, with Ca₂)", "on_the_relaxed_bare_face": "each element's outermost atom lies at a depth of 0.0 Å for Ca, 1.2 Å for O and 1.4 Å for Si", "hse06_gap_eV": 0.55, "r2scan_rvv10_gap_without_spin_orbit_coupling_eV": 0.27, "spin_orbit_coupling_included": false, "bare_ionisation_energy_eV": 1.94, "bare_electron_affinity_eV": 1.39}, "film": {"formula": "Ga2AsP", "space_group": "P-4m2", "lattice_lengths_A": [3.912, 3.912, 5.561], "face": "(100)", "cells_in_the_ending": 1, "outer_planes_before_relaxing": "GaP, GaAs at 2.0 Å", "on_the_relaxed_bare_face": "each element's outermost atom lies at a depth of 0.0 Å for P, 0.6 Å for Ga and 2.2 Å for As", "note": "The lattice lengths are the unstrained crystal's, and the bare levels the strained film's.", "hse06_gap_eV": 1.76, "r2scan_rvv10_gap_without_spin_orbit_coupling_eV": 1.45, "spin_orbit_coupling_included": true, "bare_ionisation_energy_eV": 5.33, "bare_electron_affinity_eV": 3.57}, "fit": "3 cells of Ga₂AsP(100) on 1 of Ca₃SiO(100), with [011] along [001], in 62.4 Å² and 142 atoms; the film is strained by −2.0% and −2.5% in the plane and +1.4% along its normal", "values": {"valence_offset_eV": -0.61, "conduction_offset_eV": 0.6, "work_of_separation_J_per_m2": 1.41, "shortest_distance_across_A": 2.25, "interface_dipole_eV": 2.78, "alignment": "straddling (type I), with the lower conduction edge in Ca₃SiO and the higher valence edge in Ca₃SiO"}, "standard_errors": {"work_of_separation_J_per_m2": 0.01, "valence_offset_eV": 0.03, "conduction_offset_eV": 0.03, "interface_dipole_eV": 0.03}, "definitions": {"valence_offset_eV": "The film's valence edge less the substrate's.", "conduction_offset_eV": "The film's conduction edge less the substrate's.", "work_of_separation_J_per_m2": "The energy to part the interface into two relaxed slabs, with the film still strained.", "shortest_distance_across_A": "The shortest distance between an atom of the substrate and one of the film.", "interface_dipole_eV": "How far joining raises the film's levels against the substrate's, from where a common vacuum level puts them.", "standard_errors": "Rough allowances for tied endings, a field in a slab, charge in r²SCAN's bands or a semimetal's gap on the k-mesh. They aren't statistical, and leave out the method's own error."}, "search": ["the learned potential PET-MAD, with D3's dispersion, relaxed 128 placings of 6 pairs of endings, and has a work of separation of 1.58 J/m² for this one", "Ca₃SiO ends, before relaxing and in one cell of its face, in Ca₂, Ca₂Si₂O₂ at 1.6 Å (the cut goes through a plane of Ca₄, and leaves it partly filled, with Ca₂)", "Ga₂AsP ends, before relaxing and in one cell of its face, in GaP, GaAs at 2.0 Å", "Ga₂AsP's indices are on its ordered cell's axes, and its (100) is the (110) face of its parent zincblende"], "other_endings": ["in the same DFT with Ca₃SiO ending in Ca₂, Ca₂Si₂O₂ at 1.7 Å (the cut goes through a plane of Ca₄, and leaves it partly filled, with Ca₂), which ranks 0.02 J/m² behind: valence offset −0.55 eV, conduction offset +0.66 eV, dipole +2.83 eV and work of separation 1.43 J/m², with a bare ionisation energy of 1.95 eV for Ca₃SiO and Ga–Si nearest across (its joined cell's furthest atom, of Ga, moved 2.69 Å; less sure, for a rearranged joined cell)", "in the same DFT with Ca₃SiO ending in Ca₂, Ca₂Si₂O₂ at 1.7 Å (the cut goes through a plane of Ca₄, and leaves it partly filled, with Ca₂), which ranks 0.15 J/m² behind: valence offset −0.86 eV, conduction offset +0.35 eV, dipole +2.59 eV and work of separation 1.29 J/m², with a bare ionisation energy of 1.88 eV for Ca₃SiO and Ga–Si nearest across (its joined cell's furthest atom, of Ga, moved 1.68 Å; less sure, for a rearranged joined cell)", "another pair of endings ties with the first, in this ranking or in the potential's alone, so its values could have come first"], "bonding": "shortest distance across 2.25 Å (Ga–Si, the film's atom first); contacts within 1.17 times their covalent radii and 0.7 Å of both atoms' shortest: Ga–Si 3.2 per nm² at 2.25–2.42 Å, As–Ca 3.2 per nm² at 2.81–3.33 Å, P–Ca 11.2 per nm² at 2.84–3.28 Å, Ga–Ca 3.2 per nm² at 3.26–3.44 Å", "structure": {"cell_A": [[6.652, 0.0, 0.0], [0.0, 9.374, 0.0], [0.0, 0.0, 60.48]], "symbols": "Ca Ca Si Ca O O Ca Si Ca Ca Ca Ca Si Ca O O Ca Si Ca Ca Ca Ca Si Ca O O Ca Si Ca Ca Ca Ca Si Ca O O Ca Si Ca Ca Ca Ca Si Ca O O Ca Si Ca Ca Ca Ca Si Ca O O Ca Si Ca Ca Ca Ca Si Ca O O Ca Si Ca Ca Ga As Ga P Ga As Ga P Ga As Ga P Ga As Ga P Ga As Ga P Ga As Ga P Ga As Ga P Ga As Ga P Ga As Ga P Ga As Ga P Ga As Ga P Ga As Ga P Ga As Ga P Ga As Ga P Ga As Ga P Ga As Ga P Ga As Ga P Ga As Ga P", "substrate_atoms": 70, "positions_from_the_learned_potential_A": [[5.48, 0.03, 7.23], [5.48, 4.66, 7.23], [6.5, 7.04, 8.62], [3.09, 2.35, 8.36], [3.5, 4.66, 8.44], [3.5, 0.02, 8.44], [3.34, 7.03, 8.47], [6.56, 2.34, 8.67], [1.52, 9.28, 9.89], [1.51, 4.78, 9.89], [4.82, 0.14, 10.32], [4.82, 4.54, 10.31], [3.28, 7.03, 11.76], [0.23, 2.34, 11.79], [6.65, 4.68, 11.79], [6.65, 0.0, 11.79], [6.48, 7.03, 11.76], [3.29, 2.34, 11.83], [1.71, 9.22, 13.37], [1.71, 4.84, 13.37], [5.03, 0.16, 13.46], [5.03, 4.53, 13.46], [0.0, 7.03, 15.06], [3.11, 2.34, 15.07], [3.33, 4.69, 15.07], [3.33, 0.0, 15.07], [3.54, 7.03, 15.08], [6.65, 2.34, 15.09], [1.62, 9.22, 16.69], [1.62, 4.84, 16.69], [4.95, 0.16, 16.78], [4.95, 4.53, 16.78], [3.32, 7.03, 18.37], [0.22, 2.34, 18.39], [0.0, 4.69, 18.39], [0.0, 0.0, 18.39], [6.43, 7.03, 18.39], [3.33, 2.34, 18.41], [1.71, 9.22, 20.0], [1.71, 4.84, 20.0], [5.03, 0.16, 20.09], [5.03, 4.53, 20.09], [0.0, 7.03, 21.69], [3.11, 2.34, 21.7], [3.33, 4.69, 21.71], [3.33, 0.0, 21.71], [3.54, 7.03, 21.71], [6.65, 2.34, 21.72], [1.62, 9.22, 23.32], [1.62, 4.84, 23.32], [4.95, 0.16, 23.41], [4.95, 4.53, 23.41], [3.34, 7.03, 24.93], [0.16, 2.36, 24.91], [0.01, 4.7, 24.99], [6.64, 9.35, 24.95], [6.45, 7.01, 25.04], [3.33, 2.35, 24.9], [1.8, 9.33, 26.5], [1.85, 4.73, 26.62], [5.12, 0.16, 26.84], [5.21, 4.54, 27.01], [0.21, 7.03, 28.11], [3.25, 2.29, 28.55], [3.34, 4.7, 28.31], [3.26, 9.37, 28.14], [3.61, 7.08, 28.26], [0.29, 2.3, 27.78], [1.54, 9.08, 29.88], [2.11, 4.83, 30.33], [5.03, 3.95, 52.49], [2.95, 4.83, 53.25], [1.98, 4.15, 51.08], [6.43, 4.94, 50.92], [5.36, 4.19, 48.95], [3.08, 4.92, 49.01], [1.98, 4.16, 47.0], [6.43, 4.95, 47.0], [5.39, 4.19, 45.01], [3.12, 4.93, 45.01], [1.98, 4.16, 43.03], [6.43, 4.95, 43.03], [5.39, 4.19, 41.05], [3.12, 4.93, 41.05], [1.98, 4.16, 39.06], [6.43, 4.95, 39.06], [5.39, 4.19, 37.08], [3.12, 4.93, 37.08], [1.97, 4.16, 35.08], [6.42, 4.95, 35.12], [5.24, 4.16, 33.24], [2.98, 4.89, 33.07], [6.2, 2.46, 29.99], [5.99, 4.54, 31.09], [2.81, 7.08, 52.49], [0.73, 7.95, 53.25], [6.42, 7.28, 51.08], [4.21, 8.06, 50.92], [3.14, 7.32, 48.95], [0.86, 8.05, 49.01], [6.42, 7.29, 47.0], [4.22, 8.07, 47.0], [3.17, 7.32, 45.01], [0.9, 8.06, 45.01], [6.42, 7.29, 43.03], [4.22, 8.07, 43.03], [3.17, 7.32, 41.05], [0.9, 8.06, 41.05], [6.42, 7.29, 39.06], [4.22, 8.07, 39.06], [3.17, 7.32, 37.08], [0.9, 8.06, 37.08], [6.46, 7.31, 34.97], [4.23, 8.05, 35.12], [3.15, 7.27, 33.19], [0.85, 7.99, 32.82], [5.97, 6.75, 30.39], [4.04, 7.93, 31.08], [0.6, 0.83, 52.49], [5.17, 1.7, 53.25], [4.2, 1.03, 51.08], [1.99, 1.81, 50.92], [0.93, 1.07, 48.95], [5.3, 1.8, 49.01], [4.2, 1.04, 47.0], [2.0, 1.82, 47.0], [0.96, 1.07, 45.01], [5.33, 1.81, 45.01], [4.2, 1.04, 43.03], [2.0, 1.82, 43.03], [0.96, 1.07, 41.05], [5.33, 1.81, 41.05], [4.2, 1.04, 39.06], [2.0, 1.82, 39.06], [0.96, 1.07, 37.08], [5.33, 1.81, 37.08], [4.2, 0.98, 35.15], [2.03, 1.8, 35.13], [1.06, 1.05, 33.11], [5.39, 1.75, 33.24], [4.39, 0.94, 31.2], [2.17, 2.04, 31.22]], "relaxed_positions_A": [[5.48, 0.03, 7.23], [5.48, 4.66, 7.23], [6.5, 7.04, 8.62], [3.09, 2.35, 8.36], [3.5, 4.66, 8.44], [3.5, 0.02, 8.44], [3.34, 7.03, 8.47], [6.56, 2.34, 8.67], [1.52, 9.28, 9.89], [1.51, 4.78, 9.89], [4.82, 0.14, 10.32], [4.82, 4.54, 10.31], [3.28, 7.03, 11.76], [0.23, 2.34, 11.79], [6.65, 4.68, 11.79], [6.65, 0.0, 11.79], [6.48, 7.03, 11.76], [3.29, 2.34, 11.83], [1.71, 9.22, 13.37], [1.71, 4.84, 13.37], [5.03, 0.16, 13.46], [5.03, 4.53, 13.46], [0.0, 7.03, 15.06], [3.11, 2.34, 15.07], [3.33, 4.69, 15.07], [3.33, 0.0, 15.07], [3.54, 7.03, 15.08], [6.65, 2.34, 15.09], [1.62, 9.22, 16.69], [1.62, 4.84, 16.69], [4.95, 0.16, 16.78], [4.95, 4.53, 16.78], [3.32, 7.03, 18.37], [0.22, 2.34, 18.39], [0.0, 4.69, 18.39], [0.0, 0.0, 18.39], [6.43, 7.03, 18.39], [3.33, 2.34, 18.41], [1.71, 9.22, 20.0], [1.71, 4.84, 20.0], [5.03, 0.16, 20.09], [5.03, 4.53, 20.09], [0.0, 7.03, 21.69], [3.11, 2.34, 21.7], [3.33, 4.69, 21.71], [3.33, 0.0, 21.71], [3.54, 7.03, 21.71], [6.65, 2.34, 21.72], [1.62, 9.22, 23.32], [1.62, 4.84, 23.32], [4.95, 0.16, 23.41], [4.95, 4.53, 23.41], [3.36, 7.02, 24.98], [0.16, 2.36, 24.9], [0.01, 4.68, 25.03], [6.64, 9.37, 24.96], [6.47, 7.01, 25.01], [3.33, 2.36, 25.0], [1.79, 9.32, 26.5], [1.8, 4.74, 26.68], [5.06, 0.11, 26.75], [5.14, 4.56, 26.91], [0.21, 7.05, 28.1], [3.34, 2.31, 28.51], [3.35, 4.7, 28.34], [3.25, 9.4, 28.17], [3.61, 7.11, 28.22], [0.18, 2.17, 27.86], [1.5, 9.16, 29.8], [2.39, 5.05, 30.43], [5.07, 3.93, 52.55], [2.99, 4.8, 53.3], [2.03, 4.13, 51.13], [6.47, 4.91, 50.97], [5.41, 4.17, 49.0], [3.12, 4.9, 49.07], [2.03, 4.13, 47.05], [6.48, 4.92, 47.05], [5.44, 4.17, 45.07], [3.16, 4.91, 45.07], [2.03, 4.13, 43.08], [6.48, 4.92, 43.08], [5.44, 4.17, 41.1], [3.16, 4.91, 41.1], [2.03, 4.13, 39.11], [6.48, 4.92, 39.11], [5.44, 4.17, 37.13], [3.16, 4.91, 37.13], [2.02, 4.13, 35.15], [6.49, 4.93, 35.18], [5.33, 4.17, 33.3], [3.07, 4.85, 33.16], [6.75, 2.81, 30.01], [6.21, 4.67, 31.22], [2.86, 7.05, 52.55], [0.78, 7.93, 53.3], [6.46, 7.25, 51.13], [4.25, 8.04, 50.97], [3.19, 7.29, 49.0], [0.9, 8.02, 49.07], [6.46, 7.26, 47.05], [4.26, 8.04, 47.05], [3.22, 7.29, 45.07], [0.94, 8.03, 45.07], [6.46, 7.26, 43.08], [4.26, 8.04, 43.08], [3.22, 7.29, 41.1], [0.94, 8.03, 41.1], [6.46, 7.26, 39.11], [4.26, 8.04, 39.11], [3.22, 7.29, 37.13], [0.94, 8.03, 37.13], [6.5, 7.28, 35.03], [4.27, 8.03, 35.16], [3.15, 7.22, 33.26], [0.85, 7.96, 32.84], [6.07, 6.81, 30.37], [4.01, 7.82, 31.08], [0.64, 0.8, 52.55], [5.21, 1.68, 53.3], [4.24, 1.0, 51.13], [2.04, 1.79, 50.97], [0.97, 1.04, 49.0], [5.34, 1.77, 49.07], [4.24, 1.01, 47.05], [2.04, 1.79, 47.05], [1.0, 1.04, 45.07], [5.38, 1.78, 45.07], [4.24, 1.01, 43.08], [2.04, 1.79, 43.08], [1.0, 1.04, 41.1], [5.38, 1.78, 41.1], [4.24, 1.01, 39.11], [2.04, 1.79, 39.11], [1.0, 1.04, 37.13], [5.38, 1.78, 37.13], [4.25, 0.96, 35.18], [2.06, 1.78, 35.17], [1.1, 0.99, 33.17], [5.44, 1.75, 33.2], [4.13, 0.75, 31.47], [2.2, 2.11, 31.28]], "largest_force_eV_per_A": 0.079}, "notes_on_the_results": {"warnings": ["Ca₃SiO's bare levels, and so the dipole, are those of its partly filled plane, and may be far from a real surface's. So may the line-up, where the crystals hardly bond.", "The joined cell has rearranged, moving an atom of Ga in Ga₂AsP by 2.6 Å, and another search could end elsewhere."]}, "run_times": ["structure search with the learned potential PET-MAD and D3 (142 atoms): 575 s on 16 vCPUs (AMD EPYC).", "r²SCAN+rVV10 potentials and edges of a bulk crystal in our DFT code, 2 runs (4 to 20 atoms): 6 to 7 s each on 16 vCPUs (AMD EPYC, Intel Xeon).", "HSE06 band edges of a bulk crystal in our DFT code (20 atoms): 9 s on 60 vCPUs (AMD EPYC).", "HSE06 band edges of a bulk crystal in our DFT code (4 atoms): 6 s on 16 vCPUs (AMD EPYC).", "r²SCAN+rVV10 relaxation of a slab in our DFT code, 4 runs (72 to 142 atoms): 73 to 1,937 s each on 16 vCPUs (AMD EPYC).", "r²SCAN+rVV10 single point of a slab in our DFT code, 4 runs (72 to 142 atoms): 56 to 281 s each on 16 vCPUs (AMD EPYC, Intel Xeon).", "r²SCAN+rVV10 relaxation of a slab in our DFT code, 3 runs (70 atoms): 243 to 277 s each on 16 vCPUs (AMD EPYC).", "r²SCAN+rVV10 single point of a slab in our DFT code, 3 runs (70 atoms): 89 to 177 s each on 16 vCPUs (AMD EPYC, Intel Xeon)."]}